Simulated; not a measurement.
{"material": "Pna2₁ CdP₂(110) on Pca2₁ ZrO₂(210)", "family": "junctions of semiconductors and insulators", "design": {"substrate": "ZrO2 Pca2_1", "film": "CdP2", "fit": 1}, "method": "One abrupt interface between two stoichiometric slabs in vacuum, at 0 K, with the film strained to the substrate. Each crystal was relaxed beforehand in r²SCAN+rVV10 in VASP. The learned potential PET-MAD ranked its faces and endings, and with D3 chose the arrangement, and but for a ferromagnet set the film's thinning and inner displacements and each slab's far face, which DFT holds as they are. r²SCAN+rVV10 in our DFT code (PAW, 480 eV, dipole correction) relaxed up to 6 Å on each side of the interface, and the same atoms of each slab alone, for up to three pairs of endings. The values are those of the pair with the highest work of separation less what its two cuts cost in the potential. Band edges are those of the unstrained bulk crystals in HSE06, plus any spin–orbit shift from r²SCAN in VASP, lined up by the atoms' potentials in each slab's middle, and followed to the interface along any field there.", "check_against_measurements": {"summary": "The valence offsets were compared with published measurements on 103 pairs, whatever face was measured, and the conduction offsets on 40, many of them derived from measured gaps. They were 0.91 and 0.93 eV off (root mean square). Half of the valence offsets were within 0.38 eV, but 19 missed by over 1 eV, and the worst by 3.9 eV. Sorted afterwards, those with a face that is said to be made neutral by a partly filled plane, or with a warning of a field, did no better than predicting no change, and those with a gap of over 6 eV were about 1.2 eV off. The work and the dipole are unchecked. About a fifth of the library was added after this comparison: most of its magnets, ordered alloys and semimetals, every crystal of over 24 atoms, and those with Pr, Nd or a noble gas.", "properties": {"valence offset": {"bar": "missed, with a mean error in a change of 0.92 eV, against a bar of 0.35 and 1.76 for predicting no change", "least_change_taken_as_resolved": "0.95 eV"}, "conduction offset": {"bar": "missed, with a mean error in a change of 0.70 eV, against a bar of 0.35 and 1.42 for predicting no change", "least_change_taken_as_resolved": "0.95 eV"}}}, "warnings": ["Nothing tests whether the two crystals would react, or whether this interface could be grown. Other faces, endings or oxygen contents can give very different values."], "caution": "Some of these results are doubtful; see the notes after them.", "substrate": {"formula": "ZrO2", "space_group": "Pca2_1", "lattice_lengths_A": [5.272, 5.064, 5.085], "face": "(210)", "cells_in_the_ending": 1, "outer_planes_before_relaxing": "ZrO, ZrO at 0.3 Å, O₃ at 0.7 Å, O₂ at 1.1 Å", "hse06_gap_eV": 5.5, "spin_orbit_coupling_included": true, "bare_ionisation_energy_eV": 7.57, "bare_electron_affinity_eV": 2.07}, "film": {"formula": "CdP2", "space_group": "Pna2_1", "lattice_lengths_A": [9.919, 5.402, 5.17], "face": "(110)", "cells_in_the_ending": 1, "outer_planes_before_relaxing": "Cd, CdP₂ at 1.0 Å, P at 1.3 Å, P at 1.8 Å", "hse06_gap_eV": 2.12, "spin_orbit_coupling_included": true, "bare_ionisation_energy_eV": 5.18, "bare_electron_affinity_eV": 3.06}, "fit": "1 cell of CdP₂(110) on 1 of ZrO₂(210), with [001] along [001], in 58.1 Å² and 144 atoms; the film is strained by +1.1% and −1.6% in the plane and +0.4% along its normal", "values": {"valence_offset_eV": 3.11, "conduction_offset_eV": -0.27, "work_of_separation_J_per_m2": 1.02, "shortest_distance_across_A": 2.17, "interface_dipole_eV": 0.73, "alignment": "straddling (type I), with the lower conduction edge in CdP₂ and the higher valence edge in CdP₂"}, "standard_errors": {}, "definitions": {"valence_offset_eV": "The film's valence edge less the substrate's.", "conduction_offset_eV": "The film's conduction edge less the substrate's.", "work_of_separation_J_per_m2": "The energy to part the interface into two relaxed slabs, with the film still strained.", "shortest_distance_across_A": "The shortest distance between an atom of the substrate and one of the film.", "interface_dipole_eV": "How far joining raises the film's levels against the substrate's, from where a common vacuum level puts them."}, "search": ["the learned potential PET-MAD, with D3's dispersion, relaxed 32 placings, and has a work of separation of 1.17 J/m² for this one", "ZrO₂ ends, before relaxing and in one cell of its face, in ZrO, ZrO at 0.3 Å, O₃ at 0.7 Å, O₂ at 1.1 Å", "CdP₂ ends, before relaxing and in one cell of its face, in Cd, CdP₂ at 1.0 Å, P at 1.3 Å, P at 1.8 Å"], "other_endings": [], "bonding": "shortest distance across 2.17 Å (Cd–O, the film's atom first); contacts within 1.17 times their covalent radii and 0.7 Å of both atoms' shortest: Cd–O 5.2 per nm² at 2.17–2.44 Å, P–Zr 3.4 per nm² at 2.64–2.70 Å", "structure": {"cell_A": [[5.085, 0.0, 0.0], [0.0, 11.418, 0.0], [0.0, 0.0, 50.4]], "symbols": "O Zr Zr O O O O O O Zr Zr O O Zr Zr O O O O O O Zr Zr O O Zr Zr O O O O O O Zr Zr O O Zr Zr O O O O O O Zr Zr O O Zr Zr O O O O O O Zr Zr O O Zr Zr O O O O O O Zr Zr O O Zr Zr O O O O O O Zr Zr O O Zr Zr O O O O O O Zr Zr O Cd Cd P P P P P P P P Cd Cd Cd Cd P P P P P P P P Cd Cd Cd Cd P P P P P P P P Cd Cd Cd Cd P P P P P P P P Cd Cd", "substrate_atoms": 96, "positions_from_the_learned_potential_A": [[0.91, 6.38, 6.83], [2.08, 5.04, 7.65], [0.16, 10.7, 7.49], [1.18, 0.81, 6.82], [1.36, 9.08, 7.62], [3.96, 8.96, 7.8], [0.93, 3.41, 7.8], [3.45, 3.36, 7.9], [3.49, 0.03, 8.21], [2.28, 1.73, 8.25], [0.13, 7.46, 8.36], [3.49, 6.18, 8.54], [0.96, 10.99, 9.31], [2.65, 9.58, 9.23], [4.88, 3.67, 9.5], [0.99, 5.55, 9.36], [1.15, 2.08, 9.94], [3.71, 1.99, 10.16], [1.34, 8.08, 10.06], [3.89, 8.02, 10.25], [3.23, 4.45, 10.57], [2.62, 6.39, 10.59], [5.04, 0.49, 10.9], [3.32, 10.7, 10.87], [0.66, 3.89, 11.59], [2.47, 2.77, 11.67], [0.02, 8.29, 11.93], [0.74, 10.19, 11.94], [1.27, 6.56, 12.25], [3.81, 6.48, 12.41], [1.27, 1.2, 12.43], [3.81, 1.11, 12.59], [3.25, 8.91, 12.87], [2.55, 10.82, 12.9], [0.01, 4.96, 13.19], [3.25, 3.83, 13.2], [0.71, 8.34, 13.97], [2.55, 7.21, 13.99], [0.01, 1.35, 14.28], [0.71, 3.26, 14.3], [1.27, 11.06, 14.59], [3.81, 10.97, 14.75], [1.27, 5.69, 14.76], [3.81, 5.61, 14.93], [3.25, 1.98, 15.21], [2.55, 3.9, 15.24], [0.01, 9.46, 15.53], [3.25, 8.33, 15.54], [0.71, 1.41, 16.31], [2.55, 0.28, 16.33], [0.01, 5.84, 16.61], [0.71, 7.75, 16.64], [1.27, 4.13, 16.92], [3.81, 4.04, 17.09], [1.27, 10.18, 17.1], [3.81, 10.1, 17.27], [3.25, 6.47, 17.55], [2.55, 8.39, 17.58], [0.01, 2.53, 17.86], [3.25, 1.4, 17.88], [0.71, 5.9, 18.65], [2.55, 4.77, 18.66], [0.01, 10.33, 18.95], [0.71, 0.83, 18.98], [1.27, 8.62, 19.26], [3.81, 8.54, 19.42], [1.27, 3.26, 19.44], [3.81, 3.17, 19.64], [3.31, 10.97, 19.96], [2.56, 1.44, 19.89], [5.03, 6.99, 20.15], [3.21, 5.82, 20.27], [0.83, 10.46, 21.01], [2.53, 9.26, 20.98], [0.04, 3.36, 21.26], [0.67, 5.29, 21.32], [1.35, 1.76, 21.61], [3.88, 1.63, 21.77], [1.18, 7.75, 21.68], [3.7, 7.62, 21.87], [3.47, 4.15, 22.51], [2.38, 6.01, 22.28], [0.09, 0.14, 22.6], [3.62, 10.06, 22.63], [0.85, 3.52, 23.38], [2.64, 2.27, 23.41], [4.87, 8.08, 23.48], [1.04, 9.66, 23.71], [0.94, 6.44, 23.99], [3.49, 6.32, 24.04], [1.42, 0.74, 24.0], [3.89, 0.71, 24.19], [3.73, 8.79, 25.02], [2.71, 10.54, 24.52], [4.64, 4.69, 24.35], [3.26, 3.37, 25.05], [4.23, 10.42, 43.56], [4.11, 4.51, 43.05], [2.39, 2.62, 43.58], [0.17, 8.2, 43.52], [3.46, 6.91, 43.3], [3.38, 1.03, 42.53], [0.99, 3.28, 41.98], [1.01, 8.63, 41.53], [2.61, 7.13, 41.33], [5.04, 1.57, 41.17], [1.67, 11.06, 41.08], [1.77, 4.93, 40.2], [4.34, 8.11, 39.7], [4.31, 1.87, 38.73], [2.53, 11.4, 38.68], [5.06, 5.85, 38.61], [3.53, 4.27, 38.4], [3.54, 9.68, 37.85], [0.99, 0.67, 37.27], [0.99, 6.08, 36.71], [2.51, 4.51, 36.51], [5.07, 10.37, 36.44], [1.76, 8.48, 36.39], [1.76, 2.25, 35.43], [4.3, 5.49, 34.93], [4.31, 10.68, 33.96], [2.53, 8.79, 33.92], [5.06, 3.24, 33.85], [3.53, 1.66, 33.64], [3.54, 7.07, 33.09], [0.99, 9.47, 32.51], [0.99, 3.47, 31.95], [2.51, 1.89, 31.75], [5.07, 7.76, 31.67], [1.76, 5.87, 31.62], [1.71, 11.06, 30.66], [4.32, 2.8, 30.19], [4.35, 8.14, 29.15], [2.64, 6.17, 29.19], [5.0, 0.62, 29.08], [3.45, 10.47, 28.88], [3.62, 4.42, 28.41], [1.06, 6.77, 27.75], [0.8, 0.78, 27.12], [2.14, 10.51, 27.15], [0.1, 4.99, 26.99], [1.99, 3.03, 27.0], [2.38, 7.26, 25.74]], "relaxed_positions_A": [[0.91, 6.38, 6.83], [2.08, 5.04, 7.65], [0.16, 10.7, 7.49], [1.18, 0.81, 6.82], [1.36, 9.08, 7.62], [3.96, 8.96, 7.8], [0.93, 3.41, 7.8], [3.45, 3.36, 7.9], [3.49, 0.03, 8.21], [2.28, 1.73, 8.25], [0.13, 7.46, 8.36], [3.49, 6.18, 8.54], [0.96, 10.99, 9.31], [2.65, 9.58, 9.23], [4.88, 3.67, 9.5], [0.99, 5.55, 9.36], [1.15, 2.08, 9.94], [3.71, 1.99, 10.16], [1.34, 8.08, 10.06], [3.89, 8.02, 10.25], [3.23, 4.45, 10.57], [2.62, 6.39, 10.59], [5.04, 0.49, 10.9], [3.32, 10.7, 10.87], [0.66, 3.89, 11.59], [2.47, 2.77, 11.67], [0.02, 8.29, 11.93], [0.74, 10.19, 11.94], [1.27, 6.56, 12.25], [3.81, 6.48, 12.41], [1.27, 1.2, 12.43], [3.81, 1.11, 12.59], [3.25, 8.91, 12.87], [2.55, 10.82, 12.9], [0.01, 4.96, 13.19], [3.25, 3.83, 13.2], [0.71, 8.34, 13.97], [2.55, 7.21, 13.99], [0.01, 1.35, 14.28], [0.71, 3.26, 14.3], [1.27, 11.06, 14.59], [3.81, 10.97, 14.75], [1.27, 5.69, 14.76], [3.81, 5.61, 14.93], [3.25, 1.98, 15.21], [2.55, 3.9, 15.24], [0.01, 9.46, 15.53], [3.25, 8.33, 15.54], [0.71, 1.41, 16.31], [2.55, 0.28, 16.33], [0.01, 5.84, 16.61], [0.71, 7.75, 16.64], [1.27, 4.13, 16.92], [3.81, 4.04, 17.09], [1.27, 10.18, 17.1], [3.81, 10.1, 17.27], [3.25, 6.47, 17.55], [2.55, 8.39, 17.58], [0.01, 2.53, 17.86], [3.25, 1.4, 17.88], [0.71, 5.9, 18.65], [2.55, 4.77, 18.66], [0.01, 10.33, 18.95], [0.71, 0.83, 18.98], [1.27, 8.62, 19.26], [3.81, 8.54, 19.42], [1.27, 3.26, 19.44], [3.81, 3.17, 19.63], [3.31, 10.97, 19.94], [2.56, 1.45, 19.92], [5.03, 6.98, 20.17], [3.2, 5.82, 20.25], [0.83, 10.47, 20.99], [2.53, 9.27, 21.0], [0.04, 3.36, 21.29], [0.67, 5.29, 21.31], [1.33, 1.76, 21.61], [3.87, 1.63, 21.77], [1.19, 7.75, 21.68], [3.7, 7.59, 21.88], [3.47, 4.16, 22.5], [2.36, 6.01, 22.31], [0.08, 0.13, 22.61], [3.62, 10.06, 22.61], [0.85, 3.54, 23.36], [2.63, 2.28, 23.44], [4.86, 8.08, 23.5], [1.03, 9.68, 23.68], [0.93, 6.43, 23.97], [3.48, 6.32, 24.07], [1.41, 0.76, 24.0], [3.89, 0.71, 24.18], [3.71, 8.79, 25.0], [2.68, 10.55, 24.57], [4.64, 4.7, 24.39], [3.26, 3.37, 25.05], [4.22, 10.36, 43.61], [4.1, 4.46, 43.09], [2.37, 2.57, 43.63], [0.16, 8.15, 43.57], [3.45, 6.85, 43.35], [3.37, 0.98, 42.57], [0.98, 3.23, 42.03], [1.0, 8.57, 41.58], [2.6, 7.07, 41.38], [5.03, 1.52, 41.22], [1.66, 11.0, 41.13], [1.76, 4.88, 40.25], [4.33, 8.05, 39.75], [4.3, 1.82, 38.77], [2.52, 11.35, 38.73], [5.05, 5.79, 38.66], [3.52, 4.21, 38.45], [3.53, 9.63, 37.9], [0.98, 0.61, 37.32], [0.98, 6.03, 36.76], [2.5, 4.45, 36.56], [5.06, 10.31, 36.49], [1.75, 8.43, 36.43], [1.74, 2.2, 35.48], [4.29, 5.43, 34.98], [4.3, 10.62, 34.01], [2.52, 8.73, 33.97], [5.05, 3.18, 33.89], [3.52, 1.6, 33.69], [3.53, 7.01, 33.14], [0.98, 9.42, 32.55], [0.98, 3.42, 32.0], [2.5, 1.84, 31.8], [5.06, 7.7, 31.72], [1.75, 5.82, 31.67], [1.69, 11.02, 30.69], [4.32, 2.73, 30.26], [4.33, 8.09, 29.23], [2.62, 6.12, 29.22], [4.98, 0.56, 29.09], [3.43, 10.42, 28.89], [3.61, 4.36, 28.45], [1.04, 6.73, 27.79], [0.76, 0.73, 27.11], [2.13, 10.47, 27.14], [0.08, 4.95, 27.02], [1.98, 2.94, 27.09], [2.42, 7.28, 25.84]], "largest_force_eV_per_A": 0.031}, "notes_on_the_results": {"known_limit": "The crystals have begun to react or mix, which the values include, where atoms have lost at least half of their shortest bonds to their own crystal and are bonded to the other: 1 Cd of CdP₂ (from P to O).", "warnings": ["The interface has rearranged, moving an atom of Cd in CdP₂ by 1.3 Å. The work includes that, and another search could end elsewhere."]}, "run_times": ["structure search with the learned potential PET-MAD and D3 (144 atoms): 375 s on 16 vCPUs (AMD EPYC).", "r²SCAN+rVV10 potentials and edges of a bulk crystal in our DFT code, 2 runs (12 atoms): 7 to 8 s each on 16 vCPUs (AMD EPYC, Intel Xeon).", "HSE06 band edges of a bulk crystal in our DFT code, 2 runs (12 atoms): 8 to 13 s each on 16 vCPUs (AMD EPYC).", "r²SCAN+rVV10 relaxation of a slab in our DFT code, 3 runs (48 to 144 atoms): 35 to 426 s each on 16 vCPUs (AMD EPYC).", "r²SCAN+rVV10 single point of a slab in our DFT code, 3 runs (48 to 144 atoms): 20 to 94 s each on 16 vCPUs (AMD EPYC)."]}